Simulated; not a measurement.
{"formula": "TlEu2S3", "space_group": "P-3m1", "property": "Bader charges", "method": {"name": "r²SCAN+rVV10, with Bader's analysis of the density", "program": "our DFT code", "known_error": "In our tests on over 100 crystals, our DFT code's and VASP's mean charges of an element differed by 0.01 e in the median, and by about 0.3 e at most, in perchlorates, where our DFT code's match a calculation with all the electrons."}, "notes": ["Sites are numbered by element in the order of the structure's list, and are given only where an element's atoms differ by 0.05 e or more.", "A Bader charge is not an oxidation state: in a salt it's usually smaller, and in an alloy it also counts how the atoms share the space.", "Our own script averages the atoms' charges, and gives any maximum of the density on a bond between two like atoms of a non-metal or metalloid to those atoms.", "Electrons between the atoms, as in an electride, count as an atom's unless the density has a maximum there.", "The values leave out spin–orbit coupling.", "The remaining notes are on the crystal's structure and ground state.", "r²SCAN can make the volume of a compound of divalent Eu 5% too small."], "caution": "The crystal's structure or ground state is in some doubt; see the notes after the results.", "structure": {"cell": {"a": 4.151, "c": 10.652}, "sites": [["Tl", "1a", 0, 0, 0], ["Eu", "2d", "1/3", "2/3", 0.3371], ["S", "1b", 0, 0, 0.5], ["S", "2d", "1/3", "2/3", 0.7958]], "relaxed_in": "r²SCAN+rVV10", "starting_structure": "a guess, made by putting other elements into another crystal's structure, and relaxing or resizing it with learned potentials"}, "values": {"mean_charges_e": {"Tl": 0.6, "Eu": 1.66, "S": -1.31}, "charges_of_unlike_sites_e": {"S1": -1.41, "S2": -1.26}, "mean_basin_volumes_Å3": {"Tl": 30.5, "Eu": 18.7, "S": 30.4}}, "ground_state": {"method": "r²SCAN+rVV10", "program": "our DFT code", "energy_above_hull_meV_per_atom": 0, "magnetic_order": "antiferromagnetic", "kind_of_order_is_decided_in_this_method": false}, "notes_on_the_results": {"notes": ["The remaining notes are on the crystal's structure and ground state.", "The magnetic order is undecided, since the lowest states are too close to rank with confidence.", "r²SCAN puts europium's filled 4f states too high, which often closes a gap. In that functional the crystal's electrons nearly fill whole bands, so the real one may well be a semiconductor.", "r²SCAN+rVV10 can choose the wrong magnetic order in a metal."]}, "run_times": {"this_property": ["Our DFT code, r²SCAN+rVV10 single point with Bader charges (12 atoms, 288 k-points, spin-polarised): 47 s on 16 vCPUs (Intel Xeon)."]}}